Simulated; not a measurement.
{"material": "Fm-3m Li₂S(110) on I-42d ZnSnAs₂(110)", "family": "junctions of semiconductors and insulators", "design": {"substrate": "ZnSnAs2", "film": "Li2S", "fit": 1}, "method": "One abrupt interface between two stoichiometric slabs in vacuum, at 0 K, with the film strained to the substrate. Indices are on the axes of each space group's standard setting. Each crystal was relaxed beforehand in r²SCAN+rVV10 in VASP. The learned potential PET-MAD ranked its faces and endings, and with D3 chose the arrangement, and but for magnetic metals and some other magnets set the film's thinning and inner displacements and each slab's far face, which DFT holds as they are. r²SCAN+rVV10 in our DFT code (PAW, 480 eV, dipole correction) relaxed up to 6 Å on each side of the interface, and the same atoms of each slab alone, for up to three pairs of endings. The values are those of the pair with the highest work of separation less the cost of its two cuts, which is the potential's less what the bare slabs gain in DFT. Band edges are those of the unstrained bulk crystals in HSE06, plus any spin–orbit shift from r²SCAN in VASP, lined up by the atoms' potentials in each slab's middle, and followed to the interface along any field there.", "check_against_measurements": {"summary": "The valence offsets were compared with published measurements on 103 pairs, whatever face was measured, and the conduction offsets on 40, many of them derived from measured gaps. They were 0.91 and 0.93 eV off (root mean square). Half of the valence offsets were within 0.38 eV, but 19 missed by over 1 eV, and the worst by 3.9 eV. Sorted afterwards, those with a face that is said to be made neutral by a partly filled plane, or with a warning of a field, did no better than predicting no change, and those with a gap of over 6 eV were about 1.2 eV off. The work and the dipole are unchecked. About a fifth of the library was added after this comparison: most of its magnets, ordered alloys and semimetals, every crystal of over 24 atoms, and those with Pr, Nd or a noble gas.", "properties": {"valence offset": {"bar": "missed, with a mean error in a change of 0.92 eV, against a bar of 0.35 and 1.76 for predicting no change", "least_change_taken_as_resolved": "0.95 eV"}, "conduction offset": {"bar": "missed, with a mean error in a change of 0.70 eV, against a bar of 0.35 and 1.42 for predicting no change", "least_change_taken_as_resolved": "0.95 eV"}}}, "known_limit": "Our DFT code often warns that a k-mesh, which is shifted off Γ, lacks the crystal's symmetry. For 107 bulk crystals with that warning, the HSE06 gaps were within 0.1 eV of VASP's. Its effect on the slabs is untested.", "warnings": ["Nothing tests how far the two crystals would react in time, or whether this interface could be grown. Other faces, endings or oxygen contents can give very different values."], "substrate": {"formula": "ZnSnAs2", "space_group": "I-42d", "lattice_lengths_A": [5.851, 5.851, 11.709], "face": "(110)", "cells_in_the_ending": 1, "outer_planes_before_relaxing": "ZnSnAs₂, ZnSnAs₂ at 2.2 Å", "on_the_relaxed_bare_face": "each element's outermost atom lies at a depth of 0.0 Å for As, 0.7 Å for Sn and 0.8 Å for Zn", "hse06_gap_eV": 0.64, "r2scan_rvv10_gap_without_spin_orbit_coupling_eV": 0.35, "spin_orbit_coupling_included": true, "bare_ionisation_energy_eV": 5.13, "bare_electron_affinity_eV": 4.48}, "film": {"formula": "Li2S", "space_group": "Fm-3m", "lattice_lengths_A": [5.66, 5.66, 5.66], "face": "(110)", "cells_in_the_ending": 1, "outer_planes_before_relaxing": "Li₂S, Li₂S at 2.0 Å", "on_the_relaxed_bare_face": "each element's outermost atom lies at a depth of 0.0 Å for S and 0.1 Å for Li", "note": "The lattice lengths are the unstrained crystal's, and the bare levels the strained film's.", "hse06_gap_eV": 4.32, "r2scan_rvv10_gap_without_spin_orbit_coupling_eV": 3.8, "spin_orbit_coupling_included": false, "bare_ionisation_energy_eV": 6.2, "bare_electron_affinity_eV": 1.87}, "fit": "2 cells of Li₂S(110) on 1 of ZnSnAs₂(110), with [1-12] along [1-11], in 48.4 Å² and 98 atoms; the film is strained by +3.4% and +3.4% in the plane and −1.3% along its normal", "values": {"valence_offset_eV": -2.43, "conduction_offset_eV": 1.25, "work_of_separation_J_per_m2": 1.04, "shortest_distance_across_A": 2.49, "interface_dipole_eV": -1.35, "alignment": "straddling (type I), with the lower conduction edge in ZnSnAs₂ and the higher valence edge in ZnSnAs₂"}, "standard_errors": {}, "definitions": {"valence_offset_eV": "The film's valence edge less the substrate's.", "conduction_offset_eV": "The film's conduction edge less the substrate's.", "work_of_separation_J_per_m2": "The energy to part the interface into two relaxed slabs, with the film still strained.", "shortest_distance_across_A": "The shortest distance between an atom of the substrate and one of the film.", "interface_dipole_eV": "How far joining raises the film's levels against the substrate's, from where a common vacuum level puts them."}, "search": ["the learned potential PET-MAD, with D3's dispersion, relaxed 32 placings, and has a work of separation of 1.15 J/m² for this one", "ZnSnAs₂ ends, before relaxing and in one cell of its face, in ZnSnAs₂, ZnSnAs₂ at 2.2 Å", "Li₂S ends, before relaxing and in one cell of its face, in Li₂S, Li₂S at 2.0 Å"], "other_endings": [], "bonding": "shortest distance across 2.49 Å (S–Zn, the film's atom first); contacts within 1.17 times their covalent radii and 0.7 Å of both atoms' shortest: S–Zn 2.1 per nm² at 2.49 Å, Li–As 8.3 per nm² at 2.54–2.61 Å, S–Sn 2.1 per nm² at 2.59 Å", "structure": {"cell_A": [[7.169, 0.0, 0.0], [-2.394, 6.757, 0.0], [0.0, 0.0, 51.84]], "symbols": "As Zn Sn As As Zn Sn As As Zn Sn As As Zn Sn As As Zn Sn As As Zn Sn As As Zn Sn As As Zn Sn As As Zn Sn As As Zn Sn As As Zn Sn As Li Li S Li Li S Li Li S Li Li S Li Li S Li Li S Li Li S Li Li S Li Li S Li Li S Li Li S Li Li S Li Li S Li Li S Li Li S Li Li S Li Li S Li Li S", "substrate_atoms": 44, "positions_from_the_learned_potential_A": [[4.86, 4.08, 6.62], [2.67, 3.09, 7.29], [-2.02, 6.59, 7.25], [2.6, 0.79, 6.57], [1.25, 4.32, 8.8], [3.51, 0.04, 8.75], [-1.18, 3.35, 8.88], [5.87, 0.74, 9.01], [2.34, 0.76, 10.84], [-2.39, 6.75, 10.98], [2.39, 3.39, 10.96], [4.85, 4.29, 11.07], [6.03, 0.92, 12.93], [-1.2, 3.38, 13.02], [3.58, 0.0, 13.02], [1.14, 4.14, 13.12], [4.72, 4.14, 14.99], [2.39, 3.38, 15.09], [-0.0, 0.0, 15.09], [2.45, 0.92, 15.19], [1.25, 4.3, 17.06], [1.19, 6.76, 17.16], [-1.2, 3.38, 17.16], [5.92, 0.77, 17.26], [2.33, 0.77, 19.13], [-0.0, 0.0, 19.23], [2.39, 3.38, 19.23], [4.83, 4.3, 19.33], [6.03, 0.92, 21.2], [5.97, 3.38, 21.3], [3.58, 0.0, 21.3], [1.14, 4.14, 21.4], [4.75, 4.16, 23.27], [2.42, 3.4, 23.37], [0.03, 0.03, 23.36], [2.45, 0.94, 23.46], [1.29, 4.35, 25.34], [3.56, 0.05, 25.46], [-1.13, 3.38, 25.41], [5.94, 0.79, 25.55], [2.45, 0.68, 27.51], [-2.29, 6.75, 27.42], [2.54, 3.22, 27.32], [4.91, 4.25, 27.5], [1.38, 1.55, 45.21], [1.67, 6.4, 45.21], [1.52, 3.98, 45.27], [5.11, 1.44, 43.34], [2.71, 3.13, 43.34], [2.72, 0.6, 43.4], [1.51, 1.45, 41.39], [1.53, 6.5, 41.38], [6.3, 0.6, 41.36], [0.32, 4.82, 39.42], [2.73, 3.12, 39.42], [2.72, 0.59, 39.42], [1.52, 1.44, 37.44], [1.53, 6.5, 37.44], [1.52, 3.97, 37.44], [5.1, 1.44, 35.47], [-2.06, 6.5, 35.47], [2.72, 0.59, 35.47], [1.51, 1.44, 33.51], [1.54, 6.51, 33.51], [1.52, 3.97, 33.47], [5.08, 1.46, 31.55], [2.74, 3.09, 31.57], [2.73, 0.59, 31.55], [1.4, 1.42, 29.68], [1.52, 6.6, 29.45], [1.51, 3.97, 29.57], [3.76, 4.92, 45.21], [-0.71, 3.02, 45.21], [6.3, 0.6, 45.27], [0.33, 4.82, 43.34], [-2.07, 6.51, 43.34], [5.11, 3.97, 43.4], [3.9, 4.83, 41.39], [-0.85, 3.12, 41.38], [1.52, 3.97, 41.36], [5.1, 1.44, 39.42], [-2.06, 6.5, 39.42], [5.1, 3.97, 39.42], [3.9, 4.82, 37.44], [-0.86, 3.12, 37.44], [6.3, 0.59, 37.44], [0.32, 4.82, 35.47], [2.73, 3.12, 35.47], [5.1, 3.97, 35.47], [3.9, 4.83, 33.51], [-0.86, 3.11, 33.52], [6.3, 0.6, 33.5], [0.28, 4.85, 31.56], [-2.04, 6.5, 31.56], [5.12, 3.96, 31.54], [3.81, 4.93, 29.76], [-0.93, 3.11, 29.45], [6.3, 0.61, 29.61]], "relaxed_positions_A": [[4.86, 4.08, 6.62], [2.67, 3.09, 7.29], [-2.02, 6.59, 7.25], [2.6, 0.79, 6.57], [1.25, 4.32, 8.8], [3.51, 0.04, 8.75], [-1.18, 3.35, 8.88], [5.87, 0.74, 9.01], [2.34, 0.76, 10.84], [-2.39, 6.75, 10.98], [2.39, 3.39, 10.96], [4.85, 4.29, 11.07], [6.03, 0.92, 12.93], [-1.2, 3.38, 13.02], [3.58, 0.0, 13.02], [1.14, 4.14, 13.12], [4.72, 4.14, 14.99], [2.39, 3.38, 15.09], [0.0, 0.0, 15.09], [2.45, 0.92, 15.19], [1.25, 4.3, 17.06], [1.19, 6.76, 17.16], [-1.2, 3.38, 17.16], [5.92, 0.77, 17.26], [2.33, 0.77, 19.13], [0.0, 0.0, 19.23], [2.39, 3.38, 19.23], [4.83, 4.3, 19.33], [6.03, 0.92, 21.2], [5.97, 3.38, 21.3], [3.58, 0.0, 21.3], [1.14, 4.14, 21.4], [4.72, 4.15, 23.24], [2.39, 3.38, 23.36], [-0.01, 0.01, 23.38], [2.44, 0.93, 23.45], [1.26, 4.34, 25.32], [3.53, 0.04, 25.45], [-1.16, 3.36, 25.37], [5.89, 0.76, 25.54], [2.45, 0.66, 27.52], [-2.3, 6.76, 27.42], [2.51, 3.22, 27.3], [4.9, 4.26, 27.54], [1.39, 1.54, 45.27], [1.68, 6.4, 45.27], [1.53, 3.97, 45.33], [5.12, 1.44, 43.41], [2.72, 3.13, 43.41], [2.73, 0.59, 43.46], [1.52, 1.45, 41.45], [1.54, 6.5, 41.45], [6.31, 0.59, 41.42], [0.33, 4.82, 39.48], [2.74, 3.12, 39.48], [2.73, 0.59, 39.48], [1.53, 1.44, 37.51], [1.54, 6.5, 37.51], [1.53, 3.97, 37.51], [5.11, 1.44, 35.53], [-2.05, 6.5, 35.53], [2.73, 0.59, 35.53], [1.52, 1.44, 33.56], [1.54, 6.5, 33.55], [1.53, 3.97, 33.53], [5.1, 1.45, 31.57], [2.77, 3.08, 31.58], [2.74, 0.59, 31.59], [1.43, 1.43, 29.71], [1.54, 6.61, 29.44], [1.54, 3.97, 29.58], [3.77, 4.92, 45.27], [-0.7, 3.02, 45.27], [6.31, 0.59, 45.33], [0.34, 4.81, 43.41], [-2.06, 6.51, 43.41], [5.12, 3.97, 43.46], [3.91, 4.82, 41.45], [-0.84, 3.12, 41.45], [1.53, 3.97, 41.42], [5.11, 1.44, 39.48], [-2.05, 6.5, 39.48], [5.11, 3.97, 39.48], [3.91, 4.82, 37.51], [-0.85, 3.12, 37.51], [6.31, 0.59, 37.51], [0.33, 4.82, 35.53], [2.74, 3.12, 35.53], [5.11, 3.97, 35.53], [3.91, 4.82, 33.55], [-0.85, 3.12, 33.55], [6.31, 0.59, 33.56], [0.29, 4.85, 31.56], [-2.03, 6.5, 31.61], [5.12, 3.97, 31.58], [3.84, 4.95, 29.77], [-0.94, 3.09, 29.45], [6.31, 0.6, 29.64]], "largest_force_eV_per_A": 0.015}, "run_times": ["structure search with the learned potential PET-MAD and D3 (98 atoms): 136 s on 16 vCPUs (Intel Xeon).", "r²SCAN+rVV10 potentials and edges of a bulk crystal in our DFT code, 2 runs (3 to 8 atoms): 6 s each on 16 vCPUs (AMD EPYC).", "HSE06 band edges of a bulk crystal in our DFT code, 2 runs (3 to 8 atoms): 5 to 9 s each on 16 vCPUs (AMD EPYC).", "r²SCAN+rVV10 relaxation of a slab in our DFT code, 3 runs (44 to 98 atoms): 46 to 383 s each on 16 vCPUs (AMD EPYC, Intel Xeon).", "r²SCAN+rVV10 single point of a slab in our DFT code, 3 runs (44 to 98 atoms): 21 to 258 s each on 16 vCPUs (Intel Xeon)."]}